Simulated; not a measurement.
{"material": "P6₃/mmc Nd(0001) on R-3c NdAlO₃(0001)", "family": "metals on semiconductors and insulators", "design": {"substrate": "NdAlO3", "film": "Nd", "fit": 1}, "method": "One abrupt interface between two stoichiometric slabs in vacuum, at 0 K, with the film strained to the substrate. Indices are on the axes of each space group's standard setting. Each crystal was relaxed beforehand in r²SCAN+rVV10 in VASP. The learned potential PET-MAD ranked its faces and endings, and with D3 chose the arrangement, and but for magnetic metals and some other magnets set the film's thinning and inner displacements and each slab's far face, which DFT holds as they are. r²SCAN+rVV10 in our DFT code (PAW, 480 eV, dipole correction) relaxed up to 6 Å on each side of the interface, and the same atoms of each slab alone, for up to three pairs of endings. The values are those of the pair with the highest work of separation less the cost of its two cuts, which is the potential's less what the bare slabs gain in DFT. Band edges are those of the unstrained bulk crystals in HSE06, plus any spin–orbit shift from r²SCAN in VASP, lined up by the atoms' potentials in each slab's middle, and followed to the interface along any field there.", "check_against_measurements": {"summary": "The barriers were compared with published measurements on 249 pairs, whatever face was measured and with a pair's two barriers related by its measured gap, and were 0.45 eV off for electrons and 0.53 for holes (root mean square), with the largest misses on wide gaps. Their differences between two substrates under one metal beat predicting none, though for electrons only narrowly without the gaps of over 5 eV, but those between two metals on one substrate didn't: they were 0.44 eV off against 0.38, though 70% of those measured at 0.2 eV or more had the right sign. The works were compared with those of 62 pairs, mostly from liquid drops on ceramics or glass and then raised by 28% (the median by which the solid metals' calculated surface energies exceed their liquids' measured surface tensions), and were 0.76 J/m² too high on average, most of all on nitrides, SiC and diamond, and their differences were worse than predicting none (1.04 against 0.54 J/m²). The dipole is unchecked. Where two metals' barriers were calculated to differ by 0.65 eV or more, the measured difference was typically a third of that, so a ranking of metals is the calculation's, and may not hold in real contacts. The 25 electron barriers that were calculated at 0.6 eV or less, with 1.5 eV or more for holes, were 0.5 eV too low on average. About a fifth of the library was added after this comparison: most of its magnets, ordered alloys and semimetals, every crystal of over 24 atoms, and those with Pr, Nd or a noble gas. Eleven electron barriers with those metals, seven of them Cr's, were then 0.77 eV off, or 0.43 without Cr on BN, which was 2.2 eV too low. Three more were stopped unfinished.", "properties": {"electron barrier": {"bar": "missed, with an error in a change of substrate of 0.63 eV, against a bar of 0.40 and 1.31 for predicting no change", "least_change_taken_as_resolved": "0.65 eV"}, "hole barrier": {"bar": "missed, with an error in a change of substrate of 0.80 eV, against a bar of 0.40 and 1.71 for predicting no change", "least_change_taken_as_resolved": "0.8 eV"}}, "failed": {"a barrier's change between two metals on one substrate": "an error of 0.44 eV, against a bar of 0.40 and 0.38 for predicting no change", "work of separation": "an error in a change of 1.04 J/m², against a bar of 0.45 and 0.54 for predicting no change"}}, "known_limit": "Against measurements of liquid metals on crystals with a gap, this method's works of separation did worse than predicting no change. They are those of ideal, clean faces, and can be many times the measured ones, above all on diamond, SiC and nitrides.", "warnings": ["The 4f electrons of Nd are held in the core, as for a trivalent atom, by pslibrary's PAW files with an added f projector that was set by agreement with VASP.", "In real NdAlO₃, 4f levels can lie inside this gap, which may then be narrower by half an eV or more, and neither code has them.", "Nothing tests how far the two crystals would react in time, or whether this interface could be grown. Other faces, endings or oxygen contents can give very different values."], "caution": "Some of these results are doubtful; see the notes after them.", "substrate": {"formula": "NdAlO3", "space_group": "R-3c", "lattice_lengths_A": [5.316, 5.316, 12.875], "face": "(0001)", "cells_in_the_ending": 2, "outer_planes_before_relaxing": "NdO₃, Al₂ at 1.1 Å, Nd₂O₆ at 2.1 Å", "on_the_relaxed_bare_face": "each element's outermost atom lies at a depth of 0.0 Å for O, 0.3 Å for Nd and 1.4 Å for Al", "hse06_gap_eV": 5.68, "r2scan_rvv10_gap_without_spin_orbit_coupling_eV": 4.71, "spin_orbit_coupling_included": true, "bare_ionisation_energy_eV": 7.6, "bare_electron_affinity_eV": 1.93}, "film": {"formula": "Nd", "space_group": "P6_3/mmc", "lattice_lengths_A": [3.691, 3.691, 11.843], "face": "(0001)", "cells_in_the_ending": 1, "outer_planes_before_relaxing": "Nd, Nd at 3.0 Å", "note": "The lattice lengths are the unstrained crystal's, and the bare levels the strained film's.", "bare_work_function_eV": 3.43}, "fit": "9 cells of Nd(0001) on 4 of NdAlO₃(0001), with [1-210] along [11-20], in 97.9 Å² and 216 atoms; the film is strained by −4.0% and −4.0% in the plane and +6.1% along its normal", "values": {"electron_barrier_eV": 1.29, "hole_barrier_eV": 4.38, "work_of_separation_J_per_m2": 2.14, "shortest_distance_across_A": 2.3, "interface_dipole_eV": 0.21}, "standard_errors": {}, "definitions": {"electron_barrier_eV": "The substrate's conduction edge less the Fermi level.", "hole_barrier_eV": "The Fermi level less the substrate's valence edge.", "work_of_separation_J_per_m2": "The energy to part the interface into two relaxed slabs, with the film still strained.", "shortest_distance_across_A": "The shortest distance between an atom of the substrate and one of the film.", "interface_dipole_eV": "How far joining raises the film's levels against the substrate's, from where a common vacuum level puts them."}, "search": ["the learned potential PET-MAD, with D3's dispersion, relaxed 32 placings, and has a work of separation of 2.05 J/m² for this one", "NdAlO₃(0001) is made neutral by a partly filled outer plane, and ends, before relaxing and in 2 cells of its face, in NdO₃, Al₂ at 1.1 Å, Nd₂O₆ at 2.1 Å", "Nd ends, before relaxing and in one cell of its face, in Nd, Nd at 3.0 Å", "the potential has no spin, and was given La in place of Nd"], "other_endings": [], "bonding": "shortest distance across 2.30 Å (Nd–O, the film's atom first); contacts within 1.17 times their covalent radii and 0.7 Å of both atoms' shortest: Nd–O 20.4 per nm² at 2.30–3.02 Å, Nd–Al 8.2 per nm² at 3.07–3.23 Å", "structure": {"cell_A": [[-10.633, 0.0, 0.0], [5.316, -9.208, 0.0], [0.0, 0.0, 44.8]], "symbols": "Nd O O O Al Al Nd O O O Nd O O O Al Al Nd O O O Nd O O O Al Al Nd O O O Nd O O O Al Al Nd O O O Nd O O O Al Al Nd O O O Nd O O O Al Al Nd O O O Nd O O O Al Al Nd O O O Nd O O O Al Al Nd O O O Nd O O O Al Al O O Nd O Nd O O O Al Al Nd O O O Nd O O O Al Al Nd O O O Nd O O O Al Al Nd O O O Nd O O O Al Al Nd O O O Nd O O O Al Al Nd O O O Nd O O O Al Al Nd O O O Nd O O O Al Al Nd O O O Nd O O O Al Al Nd O O O Nd O O O Al Al O O Nd O Nd Nd Nd Nd Nd Nd Nd Nd Nd Nd Nd Nd Nd Nd Nd Nd Nd Nd Nd Nd Nd Nd Nd Nd Nd Nd Nd Nd Nd Nd Nd Nd Nd Nd Nd Nd", "substrate_atoms": 180, "positions_from_the_learned_potential_A": [[-2.63, -7.53, 7.31], [-6.59, -4.88, 7.61], [-3.89, -5.53, 7.48], [-3.24, -2.03, 7.06], [-0.03, -6.19, 8.6], [-5.34, -5.9, 8.5], [-7.93, -4.61, 9.48], [-1.46, -6.77, 9.52], [-4.08, -7.12, 9.46], [-5.06, -4.61, 9.73], [-2.69, -4.61, 9.56], [-6.62, -6.8, 9.49], [-1.43, -2.45, 9.46], [0.16, -4.63, 9.4], [-2.68, -7.66, 10.65], [0.03, -3.08, 10.47], [0.04, -6.11, 11.73], [-6.58, -3.96, 11.73], [-3.89, -3.59, 11.75], [-2.88, -6.08, 11.66], [-5.36, -6.17, 11.69], [-1.25, -3.99, 11.64], [1.38, -3.72, 11.68], [-0.15, -1.54, 11.65], [-7.97, -4.6, 12.77], [-2.67, -4.59, 12.77], [-2.66, -7.67, 13.88], [1.2, -5.15, 13.88], [-1.45, -5.59, 13.88], [-2.41, -3.07, 13.88], [0.0, -3.07, 13.88], [-4.11, -5.15, 13.88], [-6.77, -5.59, 13.88], [-5.07, -7.67, 13.88], [0.0, -6.14, 14.95], [-5.32, -6.14, 14.95], [-7.97, -4.6, 16.02], [-3.86, -2.52, 16.02], [-1.2, -2.08, 16.02], [-0.25, -4.6, 16.02], [-2.66, -4.6, 16.02], [-6.52, -7.12, 16.02], [-3.86, -6.69, 16.02], [-5.57, -4.6, 16.02], [-2.66, -7.67, 17.1], [0.0, -3.07, 17.1], [-0.0, -6.14, 18.17], [-4.11, -8.22, 18.17], [1.2, -4.05, 18.17], [0.25, -1.53, 18.17], [-5.32, -6.14, 18.17], [-1.45, -3.62, 18.17], [-4.11, -4.05, 18.17], [-2.41, -6.14, 18.17], [-7.97, -4.6, 19.24], [-2.66, -4.6, 19.24], [-2.66, -7.67, 20.31], [-1.2, -0.98, 20.31], [-6.52, -5.15, 20.31], [-5.57, -7.67, 20.31], [0.0, -3.07, 20.31], [-3.86, -5.59, 20.31], [-1.2, -5.15, 20.31], [-2.91, -3.07, 20.31], [0.0, -6.15, 21.41], [-5.32, -6.13, 21.39], [-7.98, -4.59, 22.48], [-1.4, -6.78, 22.52], [-4.07, -7.0, 22.52], [-5.18, -4.61, 22.51], [-2.65, -4.62, 22.47], [-6.72, -6.77, 22.5], [-1.43, -2.46, 22.54], [0.16, -4.62, 22.53], [-5.32, -3.06, 23.58], [0.01, -3.07, 23.58], [-2.66, -1.56, 24.72], [-6.61, -3.91, 24.68], [-3.95, -3.8, 24.7], [-2.72, -6.15, 24.73], [-5.33, -6.1, 24.65], [-1.22, -3.98, 24.78], [1.43, -3.63, 24.67], [-0.15, -1.51, 24.67], [-8.0, -4.55, 25.78], [-2.7, -4.61, 25.79], [1.19, -5.13, 26.75], [-2.53, -3.15, 26.92], [-0.01, -2.95, 26.76], [-6.73, -5.47, 26.83], [-5.29, -2.92, 7.31], [-9.25, -0.28, 7.61], [-6.55, -0.93, 7.48], [-0.58, -6.64, 7.06], [-2.68, -1.58, 8.6], [-8.0, -1.29, 8.5], [-10.59, -0.01, 9.48], [-4.12, -2.17, 9.52], [-6.74, -2.52, 9.46], [-7.72, -0.01, 9.73], [-5.35, -0.01, 9.56], [-9.28, -2.19, 9.49], [1.23, -7.05, 9.46], [-2.5, -0.03, 9.4], [-5.34, -3.05, 10.65], [2.68, -7.69, 10.47], [-2.62, -1.5, 11.73], [-3.92, -8.56, 11.73], [-1.23, -8.19, 11.75], [-5.54, -1.48, 11.66], [-8.02, -1.57, 11.69], [1.41, -8.6, 11.64], [4.04, -8.33, 11.68], [2.51, -6.14, 11.65], [-5.32, -9.21, 12.77], [-0.01, -9.19, 12.77], [-5.32, -3.07, 13.88], [-1.45, -0.55, 13.88], [-4.11, -0.98, 13.88], [0.25, -7.67, 13.88], [2.66, -7.67, 13.88], [-6.77, -0.55, 13.88], [-9.43, -0.98, 13.88], [-7.72, -3.07, 13.88], [-2.66, -1.53, 14.95], [-7.97, -1.53, 14.95], [-5.32, -9.21, 16.02], [-1.2, -7.12, 16.02], [1.45, -6.69, 16.02], [2.41, -9.21, 16.02], [-0.0, -9.21, 16.02], [-9.18, -2.52, 16.02], [-6.52, -2.08, 16.02], [-2.91, -9.21, 16.02], [-5.32, -3.07, 17.1], [2.66, -7.67, 17.1], [-2.66, -1.53, 18.17], [-6.77, -3.62, 18.17], [3.86, -8.66, 18.17], [2.91, -6.14, 18.17], [-7.97, -1.53, 18.17], [1.2, -8.22, 18.17], [-1.45, -8.66, 18.17], [-5.07, -1.53, 18.17], [-5.32, -9.21, 19.24], [-0.0, -9.21, 19.24], [-5.32, -3.07, 20.31], [1.45, -5.59, 20.31], [-9.18, -0.55, 20.31], [-8.23, -3.07, 20.31], [2.66, -7.67, 20.31], [-6.52, -0.98, 20.31], [-3.86, -0.55, 20.31], [-0.25, -7.67, 20.31], [-2.66, -1.54, 21.41], [-7.98, -1.53, 21.39], [-5.31, -9.2, 22.46], [-4.05, -2.17, 22.53], [-6.72, -2.4, 22.52], [-2.54, -9.21, 22.5], [-5.32, -0.01, 22.48], [1.24, -2.16, 22.48], [1.23, -7.07, 22.51], [-2.49, -0.02, 22.53], [-2.66, -7.67, 23.58], [2.66, -7.67, 23.56], [0.01, -6.16, 24.72], [-3.96, -8.49, 24.7], [-1.3, -8.45, 24.66], [-5.38, -1.55, 24.74], [-7.97, -1.5, 24.64], [1.44, -8.59, 24.73], [4.07, -8.26, 24.72], [2.51, -6.11, 24.63], [-5.32, -9.18, 25.77], [-5.3, -0.01, 25.8], [-1.38, -0.55, 26.89], [0.01, -7.63, 26.75], [2.66, -7.58, 26.72], [-9.3, -0.79, 26.86], [1.21, -4.97, 37.74], [-7.64, -3.94, 34.7], [0.4, -2.53, 31.11], [2.0, -4.98, 28.97], [-0.56, -8.04, 37.74], [1.22, -7.0, 34.7], [-0.96, -5.74, 31.7], [0.1, -8.27, 29.03], [-7.65, -1.9, 37.74], [-5.87, -0.87, 34.7], [-3.06, -8.48, 31.05], [-7.52, -1.71, 28.48], [-2.33, -4.97, 37.74], [-0.55, -3.94, 34.7], [-2.64, -2.58, 31.71], [-2.25, -4.76, 29.03], [-4.11, -8.04, 37.74], [-2.32, -7.0, 34.7], [-4.61, -5.88, 31.94], [-2.61, -7.76, 26.79], [-0.56, -1.9, 37.74], [-9.41, -0.87, 34.7], [3.6, -8.29, 31.19], [-5.25, -9.16, 28.9], [-5.88, -4.97, 37.74], [-4.09, -3.94, 34.7], [-6.19, -2.7, 30.99], [-5.37, -3.14, 26.81], [2.98, -8.04, 37.74], [-5.87, -7.0, 34.7], [2.38, -5.44, 31.98], [-5.19, -5.84, 28.73], [-4.11, -1.9, 37.74], [-2.32, -0.87, 34.7], [0.45, -9.0, 31.93], [-3.14, -1.46, 28.61]], "relaxed_positions_A": [[-2.63, -7.53, 7.31], [-6.59, -4.88, 7.61], [-3.89, -5.53, 7.48], [-3.24, -2.03, 7.06], [-0.03, -6.19, 8.6], [-5.34, -5.9, 8.5], [-7.93, -4.61, 9.48], [-1.46, -6.77, 9.52], [-4.08, -7.12, 9.46], [-5.06, -4.61, 9.73], [-2.69, -4.61, 9.56], [-6.62, -6.8, 9.49], [-1.43, -2.45, 9.46], [0.16, -4.63, 9.4], [-2.68, -7.66, 10.65], [0.03, -3.08, 10.47], [0.04, -6.11, 11.73], [-6.58, -3.96, 11.73], [-3.89, -3.59, 11.75], [-2.88, -6.08, 11.66], [-5.36, -6.17, 11.69], [-1.25, -3.99, 11.64], [1.38, -3.72, 11.68], [-0.15, -1.54, 11.65], [-7.97, -4.6, 12.77], [-2.67, -4.59, 12.77], [-2.66, -7.67, 13.88], [1.2, -5.15, 13.88], [-1.45, -5.59, 13.88], [-2.41, -3.07, 13.88], [0.0, -3.07, 13.88], [-4.11, -5.15, 13.88], [-6.77, -5.59, 13.88], [-5.07, -7.67, 13.88], [0.0, -6.14, 14.95], [-5.32, -6.14, 14.95], [-7.97, -4.6, 16.02], [-3.86, -2.52, 16.02], [-1.2, -2.08, 16.02], [-0.25, -4.6, 16.02], [-2.66, -4.6, 16.02], [-6.52, -7.12, 16.02], [-3.86, -6.69, 16.02], [-5.57, -4.6, 16.02], [-2.66, -7.67, 17.1], [0.0, -3.07, 17.1], [0.0, -6.14, 18.17], [-4.11, -8.22, 18.17], [1.2, -4.05, 18.17], [0.25, -1.53, 18.17], [-5.32, -6.14, 18.17], [-1.45, -3.62, 18.17], [-4.11, -4.05, 18.17], [-2.41, -6.14, 18.17], [-7.97, -4.6, 19.24], [-2.66, -4.6, 19.24], [-2.66, -7.67, 20.31], [-1.2, -0.98, 20.31], [-6.52, -5.15, 20.31], [-5.57, -7.67, 20.31], [0.0, -3.07, 20.31], [-3.86, -5.59, 20.31], [-1.2, -5.15, 20.31], [-2.91, -3.07, 20.31], [0.0, -6.15, 21.41], [-5.32, -6.13, 21.39], [-7.98, -4.59, 22.45], [-1.45, -6.71, 22.46], [-4.11, -7.09, 22.46], [-5.08, -4.59, 22.46], [-2.65, -4.62, 22.46], [-6.78, -6.69, 22.45], [-1.45, -2.54, 22.46], [0.25, -4.61, 22.46], [-5.32, -3.07, 23.52], [0.01, -3.06, 23.5], [-2.68, -1.59, 24.7], [-6.56, -4.01, 24.6], [-3.91, -3.72, 24.67], [-2.84, -6.15, 24.61], [-5.31, -6.11, 24.62], [-1.2, -4.03, 24.64], [1.48, -3.55, 24.58], [-0.24, -1.51, 24.57], [-8.02, -4.6, 25.64], [-2.64, -4.62, 25.74], [1.14, -5.02, 26.66], [-2.43, -3.1, 26.81], [-0.0, -2.95, 26.6], [-6.79, -5.45, 26.79], [-5.29, -2.92, 7.31], [-9.25, -0.28, 7.61], [-6.55, -0.93, 7.48], [-0.58, -6.64, 7.06], [-2.68, -1.58, 8.6], [-8.0, -1.29, 8.5], [-10.59, -0.01, 9.48], [-4.12, -2.17, 9.52], [-6.74, -2.52, 9.46], [-7.72, -0.01, 9.73], [-5.35, -0.01, 9.56], [-9.28, -2.19, 9.49], [1.23, -7.05, 9.46], [-2.5, -0.03, 9.4], [-5.34, -3.05, 10.65], [2.68, -7.69, 10.47], [-2.62, -1.5, 11.73], [-3.92, -8.56, 11.73], [-1.23, -8.19, 11.75], [-5.54, -1.48, 11.66], [-8.02, -1.57, 11.69], [1.41, -8.6, 11.64], [4.04, -8.33, 11.68], [2.51, -6.14, 11.65], [-5.32, -9.21, 12.77], [-0.01, -9.19, 12.77], [-5.32, -3.07, 13.88], [-1.45, -0.55, 13.88], [-4.11, -0.98, 13.88], [0.25, -7.67, 13.88], [2.66, -7.67, 13.88], [-6.77, -0.55, 13.88], [-9.43, -0.98, 13.88], [-7.72, -3.07, 13.88], [-2.66, -1.53, 14.95], [-7.97, -1.53, 14.95], [-5.32, -9.21, 16.02], [-1.2, -7.12, 16.02], [1.45, -6.69, 16.02], [2.41, -9.21, 16.02], [0.0, -9.21, 16.02], [-9.18, -2.52, 16.02], [-6.52, -2.08, 16.02], [-2.91, -9.21, 16.02], [-5.32, -3.07, 17.1], [2.66, -7.67, 17.1], [-2.66, -1.53, 18.17], [-6.77, -3.62, 18.17], [3.86, -8.66, 18.17], [2.91, -6.14, 18.17], [-7.97, -1.53, 18.17], [1.2, -8.22, 18.17], [-1.45, -8.66, 18.17], [-5.07, -1.53, 18.17], [-5.32, -9.21, 19.24], [0.0, -9.21, 19.24], [-5.32, -3.07, 20.31], [1.45, -5.59, 20.31], [-9.18, -0.55, 20.31], [-8.23, -3.07, 20.31], [2.66, -7.67, 20.31], [-6.52, -0.98, 20.31], [-3.86, -0.55, 20.31], [-0.25, -7.67, 20.31], [-2.66, -1.54, 21.4], [-7.98, -1.53, 21.38], [-5.32, -9.2, 22.43], [-4.1, -2.11, 22.48], [-6.76, -2.48, 22.47], [-2.43, -9.19, 22.44], [-5.32, -0.01, 22.48], [1.18, -2.08, 22.42], [1.2, -7.15, 22.46], [-2.4, -0.01, 22.47], [-2.66, -7.67, 23.51], [2.65, -7.67, 23.51], [-0.02, -6.16, 24.75], [-3.91, -8.58, 24.59], [-1.25, -8.35, 24.62], [-5.49, -1.55, 24.64], [-7.95, -1.48, 24.63], [1.48, -8.68, 24.65], [4.13, -8.18, 24.62], [2.4, -6.13, 24.59], [-5.33, -9.21, 25.63], [-5.28, -0.01, 25.78], [-1.43, -0.55, 26.74], [0.13, -7.59, 26.66], [2.72, -7.66, 26.6], [-9.35, -0.81, 26.74], [0.8, -4.71, 37.78], [-8.05, -3.68, 34.73], [0.5, -2.43, 31.09], [2.01, -4.85, 28.79], [-0.97, -7.78, 37.78], [0.82, -6.74, 34.73], [-0.89, -5.67, 31.83], [0.13, -8.07, 28.91], [-8.06, -1.64, 37.78], [-6.27, -0.61, 34.73], [-2.91, -8.44, 31.14], [-7.7, -1.51, 28.49], [-2.74, -4.71, 37.78], [-0.96, -3.68, 34.73], [-2.81, -2.67, 31.82], [-2.13, -4.8, 28.82], [-4.51, -7.78, 37.78], [-2.73, -6.74, 34.73], [-4.59, -5.75, 31.96], [-2.67, -7.69, 26.63], [-0.97, -1.64, 37.78], [-9.82, -0.61, 34.73], [3.57, -8.31, 31.16], [-5.31, -9.2, 28.7], [-6.28, -4.71, 37.78], [-4.5, -3.68, 34.73], [-6.17, -2.74, 31.07], [-5.44, -3.1, 26.65], [2.58, -7.78, 37.78], [-6.27, -6.74, 34.73], [2.47, -5.46, 31.97], [-5.36, -5.84, 28.66], [-4.51, -1.64, 37.78], [-2.73, -0.61, 34.73], [0.5, -8.91, 31.98], [-3.1, -1.53, 28.5]], "largest_force_eV_per_A": 0.06}, "notes_on_the_results": {"warnings": ["NdAlO₃'s bare levels, and so the dipole, are those of its partly filled plane, and may be far from a real surface's. So may the line-up, where the crystals hardly bond.", "The joined cell has rearranged, moving an atom of Nd in Nd by 2.1 Å, and another search could end elsewhere.", "In the joined cell, through much of the slab of Nd, some distances between neighbours have changed by about 0.6 Å beyond any strain, so it may no longer have the structure that is named."]}, "run_times": ["structure search with the learned potential PET-MAD and D3 (216 atoms): 634 s on 16 vCPUs (Intel Xeon).", "r²SCAN+rVV10 potentials and edges of a bulk crystal in our DFT code (10 atoms): 5 s on 16 vCPUs (AMD EPYC).", "HSE06 band edges of a bulk crystal in our DFT code (10 atoms): 22 s on 16 vCPUs (AMD EPYC).", "r²SCAN+rVV10 relaxation of a slab in our DFT code, 3 runs (36 to 216 atoms): 115 to 1,711 s each on 16 vCPUs (AMD EPYC, Intel Xeon).", "r²SCAN+rVV10 single point of a slab in our DFT code (216 atoms): 480 s on 60 vCPUs (Intel Xeon).", "r²SCAN+rVV10 single point of a slab in our DFT code, 2 runs (36 to 180 atoms): 69 to 179 s each on 16 vCPUs (Intel Xeon)."]}